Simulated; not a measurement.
{"series": "Diffusion of Si in place of Rh, with one Rh vacancy, along grain boundaries of RhAl (CsCl type)", "what_changes": "the boundary", "about": "These values are gathered from the members' own records, and the series may have further members that aren't given here. A pair of members is compared in the methods that have both. The methods disagree on it if two put it in opposite orders, each by more than any stated margin, and it's otherwise too close to tell if one is within that margin. Signs are counted likewise. A percentage is null where the mean size is within the margin. Agreement between methods doesn't show that they're right.", "quantities": [{"quantity": "migration barrier in the easiest direction, in eV", "methods_and_checks": ["r²SCAN forms and saddles in the DFT code, from a learned potential's search, with the other methods as single points on those structures, scaled to their own lattices. They're at 0 K, with one defect in a small periodic cell. Each migration barrier counts from the lowest state in its own cell, so a boundary that binds the mover can have a higher one than the crystal and still carry more. A migration barrier leaves out the cost of forming the defect. Antisites weren't sought beside a guest, while one of the host's own defects stands for any small group that was found with that atom less or more. Too few measurements could be compared to pass or fail our migration barriers in conducting compounds. The mean error of r²SCAN was 1.56 eV for 3 loosely measured activation energies of guests in films of TiN (205% of their size, with all of ours too high). Such measurements disagree widely, and a film may have open gaps between its grains."], "members": [{"member": "Σ3 (112)[1-10] symmetric tilt boundary", "note": "At the boundary its lowest form is Al on Rh, Si on Al and an empty site of Rh, which in r²SCAN is 0.33 eV under the lowest listed one with no antisite. For Si in place of Rh, with one Rh vacancy, at the boundary: its lowest form has an atom on another element's site, and might come apart. Such forms weren't sought systematically, so other cells may have one that was missed. In r²SCAN, at the relaxations' settings, it lies 0.17 eV under the lowest relaxed form with none, from which its barriers would be that much lower. The relaxed hops of its routes don't pass that form, so its barriers assume equilibrium between the forms, and leaving it may take more. For Si in place of Rh, with one Rh vacancy, at the boundary: its route along [1-10] passes a form with an atom on another element's site, and such routes weren't sought systematically.", "r²SCAN": 3.08, "PBEsol": 2.99, "RPBE": 2.69}, {"member": "Σ5 (310)[001] symmetric tilt boundary", "r²SCAN": 1.67, "PBEsol": 1.49, "RPBE": 1.42}, {"member": "Σ3 (111)[1-10] symmetric tilt boundary", "note": "For Si in place of Rh, with one Rh vacancy, at the boundary: its route along [1-10] passes a form with an atom on another element's site, and such routes weren't sought systematically.", "r²SCAN": 2.12, "PBEsol": 1.89, "RPBE": 1.76}], "agreement": {"margin": 0.05, "all methods": {"on_each_member's_sign": {"agree": 3, "disagree": 0}, "on_each_pair's_order": {"agree": 3, "disagree": 0}}, "PBEsol against r²SCAN": {"on_each_member's_sign": {"agree": 3, "disagree": 0}, "on_each_pair's_order": {"agree": 3, "disagree": 0}, "mean_difference": -0.167, "mean_absolute_difference_as_percent_of_the_mean_size": 7.3, "mean_absolute_difference_in_changes_between_members_as_percent_of_their_mean_size": 9.9}, "RPBE against r²SCAN": {"on_each_member's_sign": {"agree": 3, "disagree": 0}, "on_each_pair's_order": {"agree": 3, "disagree": 0}, "mean_difference": -0.333, "mean_absolute_difference_as_percent_of_the_mean_size": 14.6, "mean_absolute_difference_in_changes_between_members_as_percent_of_their_mean_size": 9.9}}}, {"quantity": "segregation energy of the lowest state, in eV (negative where it's bound)", "methods_and_checks": ["r²SCAN forms and saddles in the DFT code, from a learned potential's search, with the other methods as single points on those structures, scaled to their own lattices. They're at 0 K, with one defect in a small periodic cell. Each migration barrier counts from the lowest state in its own cell, so a boundary that binds the mover can have a higher one than the crystal and still carry more. A migration barrier leaves out the cost of forming the defect. Antisites weren't sought beside a guest, while one of the host's own defects stands for any small group that was found with that atom less or more. Too few measurements could be compared to pass or fail our migration barriers in conducting compounds. The mean error of r²SCAN was 1.56 eV for 3 loosely measured activation energies of guests in films of TiN (205% of their size, with all of ours too high). Such measurements disagree widely, and a film may have open gaps between its grains. "], "members": [{"member": "Σ3 (112)[1-10] symmetric tilt boundary", "note": "At the boundary its lowest form is Al on Rh, Si on Al and an empty site of Rh, which in r²SCAN is 0.33 eV under the lowest listed one with no antisite. For Si in place of Rh, with one Rh vacancy, at the boundary: its lowest form has an atom on another element's site, and might come apart. Such forms weren't sought systematically, so other cells may have one that was missed. In r²SCAN, at the relaxations' settings, it lies 0.17 eV under the lowest relaxed form with none, from which its barriers would be that much lower. The relaxed hops of its routes don't pass that form, so its barriers assume equilibrium between the forms, and leaving it may take more. For Si in place of Rh, with one Rh vacancy, at the boundary: its route along [1-10] passes a form with an atom on another element's site, and such routes weren't sought systematically.", "r²SCAN": -1.77, "PBEsol": -1.62, "RPBE": -1.46}, {"member": "Σ5 (310)[001] symmetric tilt boundary", "r²SCAN": -2.62, "PBEsol": -2.47, "RPBE": -2.33}, {"member": "Σ3 (111)[1-10] symmetric tilt boundary", "note": "For Si in place of Rh, with one Rh vacancy, at the boundary: its route along [1-10] passes a form with an atom on another element's site, and such routes weren't sought systematically.", "r²SCAN": -2.98, "PBEsol": -2.83, "RPBE": -2.57}], "agreement": {"margin": 0.05, "all methods": {"on_each_member's_sign": {"agree": 3, "disagree": 0}, "on_each_pair's_order": {"agree": 3, "disagree": 0}}, "PBEsol against r²SCAN": {"on_each_member's_sign": {"agree": 3, "disagree": 0}, "on_each_pair's_order": {"agree": 3, "disagree": 0}, "mean_difference": 0.15, "mean_absolute_difference_as_percent_of_the_mean_size": 6.1, "mean_absolute_difference_in_changes_between_members_as_percent_of_their_mean_size": 0.0}, "RPBE against r²SCAN": {"on_each_member's_sign": {"agree": 3, "disagree": 0}, "on_each_pair's_order": {"agree": 3, "disagree": 0}, "mean_difference": 0.337, "mean_absolute_difference_as_percent_of_the_mean_size": 13.7, "mean_absolute_difference_in_changes_between_members_as_percent_of_their_mean_size": 9.9}}}, {"quantity": "migration barrier in the easiest direction less the perfect crystal's, in eV"}, {"quantity": "activation energy of that mover's dilute flux in the easiest direction less the perfect crystal's, in eV (with the segregation energy counted)"}]}